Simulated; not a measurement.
{"formula": "Ba2SnOF6", "space_group": "Cc", "property": "elastic stiffness", "method": {"name": "r²SCAN, from the stresses under strains of about 1% with the atoms relaxed, at 0 K", "program": "dft", "known_error": "In our tests of r²SCAN on semiconductors and insulators without moments, the bulk modulus was typically 6% from the measured one (167 crystals), and the shear modulus 4%, mostly too high (57)."}, "notes": ["The constants are the independent ones, in Voigt's notation, with x along a and y in the plane of a and b.", "The first three moduli are a polycrystal's, as Hill's means of Reuss's and Voigt's bounds, and they give the sound speeds and the Debye temperature. The hydrostatic bulk modulus is a single crystal's, in the limit of zero pressure. The minimum conductivity is Cahill's estimate of what vibrations alone would carry in the same solid fully disordered, at high temperature, and isn't the crystal's.", "An elastically stable crystal can still have unstable vibrations.", "The values leave out spin–orbit coupling.", "The remaining notes are on the crystal's structure and ground state.", "The gap of a halide in r²SCAN is typically 25 to 35% too narrow, by our tests."], "values": {"bulk_modulus_GPa": 60.8, "shear_modulus_GPa": 27.3, "young_modulus_GPa": 71.3, "poisson_ratio": 0.3, "elastically_stable": true, "elastic_constants_GPa": {"C11": 92.0, "C12": 42.6, "C13": 39.9, "C22": 89.1, "C23": 50.0, "C33": 118, "C44": 30.6, "C55": 31.7, "C66": 30.1, "C15": -16.0, "C25": 6.4, "C35": -17.1, "C46": 3.5}, "density_g_per_cm3": 5.43, "hydrostatic_bulk_modulus_GPa": 59.0, "bulk_modulus_bounds_GPa": [59.0, 62.7], "shear_modulus_bounds_GPa": [25.1, 29.6], "universal_anisotropy_index": 0.96, "bulk_over_shear_modulus": 2.23, "young_moduli_along_x_y_z_GPa": [59.9, 49.2, 76.0], "linear_compressibilities_along_x_y_z_per_TPa": [7.7, 4.45, 4.79], "longitudinal_sound_speed_km_per_s": 4.23, "transverse_sound_speed_km_per_s": 2.24, "mean_sound_speed_km_per_s": 2.51, "debye_temperature_K": 296, "minimum_lattice_thermal_conductivity_W_per_m_K": 0.76}, "structure": {"cell": {"a": 11.584, "b": 9.526, "c": 7.206, "beta": 126.39}, "sites": [["Ba", "4a", 0, 0.1172, 0], ["Ba", "4a", 0.2077, 0.3252, 0.6569], ["Sn", "4a", 0.3835, 0.0018, 0.5587], ["O", "4a", 0.3818, 0.0805, 0.8071], ["F", "4a", 0.0113, 0.1416, 0.379], ["F", "4a", 0.0715, 0.4003, 0.1879], ["F", "4a", 0.1883, 0.0905, 0.8976], ["F", "4a", 0.2838, 0.1834, 0.3826], ["F", "4a", 0.3218, 0.4603, 0.0492], ["F", "4a", 0.4918, 0.1723, 0.2355]], "relaxed_in": "r²SCAN", "starting_structure": "a guess, made by putting other elements into another crystal's structure, and relaxing or resizing it with learned potentials"}, "ground_state": {"method": "r²SCAN", "program": "dft", "energy_above_hull_meV_per_atom": 4, "magnetic_order": "none"}, "run_times": {"this_property": ["r²SCAN relaxation in a fixed cell for the elastic constants, 9 runs (20 atoms, 60 k-points): from 19 s (3 steps) to 62 s (5 steps) on 16 vCPUs (AMD EPYC), summing to 4.9 min."]}}